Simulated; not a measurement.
{"formula": "BaSnSi2O6", "space_group": "Cmcm", "property": "lattice thermal conductivity", "of": {"temperature_K": 300}, "method": {"name": "the phonons' Boltzmann equation with three-phonon, four-phonon and isotope scattering, and wave-like tunnelling between branches, on forces from r²SCAN", "program": "The DFT code, phono3py 4.13 and FourPhonon 1.3, with our own scripts for the force constants", "known_error": "In our test of r²SCAN near 300 K on 44 crystals that are bonded in three dimensions, it lay typically 13% above single crystals' measured values and 50% above polycrystals', and one in ten was off by a factor of 2."}, "notes": ["The crystal is taken as perfectly ordered, and any mixing of its elements on one kind of site, as in a solid solution, would usually lower the conductivity, and greatly if their masses differ widely.", "The conductivity is a mean over directions, for the perfect lattice as it is at 0 K, whether or not that survives to this temperature.", "The force constants were fitted to the forces in 70 randomly displaced supercells, with Born charges found by perturbation theory with r²SCAN.", "The strongest bonds set the cubic forces' share, which says little of a loosely held atom.", "The carriers' medians are weighted by the heat that each mode carries, and that of the free path needn't be the product of the other two. These medians follow whichever modes still carry the heat, so more scattering can raise them.", "Branches are counted from the lowest at each wavevector.", "The phonons' mesh has 378 wavevectors, and a listed mode's share of the heat is that of all its equivalent wavevectors together. The modes nearest Γ also stand for the longer waves that the mesh misses, so their shares, and those of the lowest frequencies, depend on the mesh.", "Tunnelling between branches is in the conductivity, and is left out of the shares of the heat and of the medians.", "An element's sites are numbered in the order in which the structure lists them.", "Wavevectors q are in the reciprocal axes of the conventional cell. After ≡ comes the shortest equivalent one.", "The values leave out spin–orbit coupling.", "The remaining notes are on the crystal's structure and ground state.", "The gap in r²SCAN is typically 20 to 30% too narrow, by our tests."], "caution": "Some of these results are doubtful; see the notes after them.", "structure": {"cell": {"a": 5.435, "b": 15.449, "c": 7.205}, "sites": [["Ba", "4c", 0, 0.2851, 0.25], ["Sn", "4c", 0, 0.5792, 0.25], ["Si", "8f", 0, 0.104, 0.5268], ["O", "4a", 0, 0, 0], ["O", "4c", 0, 0.8727, 0.25], ["O", "16h", 0.2463, 0.147, 0.057]], "relaxed_in": "r²SCAN", "starting_structure": "a guess, made by putting other elements into another crystal's structure, and relaxing or resizing it with learned potentials"}, "values": {"conductivity_W_per_m_K": 3.5, "conductivity_by_axis_W_per_m_K": null, "isotopically_pure_conductivity_W_per_m_K": 3.5, "conductivity_in_100_nm_grains_W_per_m_K": 2.6, "frequency_below_which_heat_is_carried_in_100_nm_grains_cm-1": {"50%": 71, "90%": 456}, "percent_of_heat_by_the_lowest_three_branches_in_100_nm_grains": 52, "lattice_thermal_diffusivity_mm2_per_s": 1.8, "isochoric_heat_capacity_MJ_per_m3_K": 1.93, "heat_carriers": {"median_free_path_nm": 23, "median_speed_km_per_s": 2.7, "median_lifetime_ps": 7.7, "percent_of_heat_capacity_that_carries_half_the_heat": 0.87}, "frequency_below_which_heat_is_carried_cm-1": {"50%": 53, "90%": 399}, "percent_of_heat_by_frequency_cm-1": {"0 to 100": 71, "100 to 200": 11, "200 to 300": 4, "300 to 400": 3, "400 to 500": 4, "500 to 600": 2, "over 600": 4}, "percent_of_heat_by_branch": {"1": 17, "2": 24, "3": 24, "4": 2, "5": 2, "6": 1, "7 to 60": 30}, "modes_that_carry_the_most_heat": [{"branch": 3, "at": "q = (1/9, 0, 0)", "equivalent_wavevectors": 2, "frequency_cm-1": 42, "speed_km_per_s": 5.9, "lifetime_ps": 39, "percent_of_heat": 5.7}, {"branch": 3, "at": "q = (0, 0, 1/7)", "equivalent_wavevectors": 2, "frequency_cm-1": 44, "speed_km_per_s": 6.3, "lifetime_ps": 31, "percent_of_heat": 5.0}, {"branch": 2, "at": "q = (1/9, 0, 1/7)", "equivalent_wavevectors": 4, "frequency_cm-1": 38, "speed_km_per_s": 3.6, "lifetime_ps": 33, "percent_of_heat": 3.1}, {"branch": 2, "at": "q = (1/9, 1/3, 1/7)", "equivalent_wavevectors": 8, "frequency_cm-1": 41, "speed_km_per_s": 3.2, "lifetime_ps": 18, "percent_of_heat": 2.6}, {"branch": 3, "at": "q = (1/9, 0, 1/7)", "equivalent_wavevectors": 4, "frequency_cm-1": 55, "speed_km_per_s": 5.2, "lifetime_ps": 13, "percent_of_heat": 2.5}, {"branch": 3, "at": "q = (1/9, 1/3, 0)", "equivalent_wavevectors": 4, "frequency_cm-1": 49, "speed_km_per_s": 5.0, "lifetime_ps": 13, "percent_of_heat": 2.4}, {"branch": 2, "at": "q = (1/9, 1/3, 0)", "equivalent_wavevectors": 4, "frequency_cm-1": 34, "speed_km_per_s": 3.3, "lifetime_ps": 26, "percent_of_heat": 2.1}, {"branch": 1, "at": "q = (1/9, 0, 0)", "equivalent_wavevectors": 2, "frequency_cm-1": 16, "speed_km_per_s": 2.4, "lifetime_ps": 75, "percent_of_heat": 1.9}], "heat_capacity_weighted_anharmonic_linewidth_percent_of_frequency": 3.0, "cubic_forces_at_classical_thermal_displacements_percent_of_harmonic": 13, "four_phonon_percent_of_heat_carrying_phonons_scattering": 11, "tunnelling_percent_of_conductivity": 11}, "ground_state": {"method": "r²SCAN", "program": "dft", "energy_above_hull_meV_per_atom": 1, "magnetic_order": "none"}, "notes_on_the_results": {"notes": ["The values by direction aren't settled, since the mesh of phonons is too coarse for them.", "The conductivity would be 12% higher without four-phonon scattering, and unchanged in the relaxation-time approximation.", "Our own correction for the longest sound waves, which phono3py's mesh samples poorly, gives 14% of the conductivity.", "The grains' walls are taken to scatter every phonon. The conductivity in grains includes 0.40 W/(m K) of tunnelling, which was calculated again with the walls' scattering added to the modes' widths.", "Tunnelling isn't calculated again for the mean values without four-phonon scattering and with one isotope of each element, but is held at 0.40 W/(m K).", "By the fitted force constants, the lowest optical mode at Γ is 71 cm⁻¹, moving the atoms mostly along a, with 45% of its kinetic energy on Sn, 23% on Ba, 21% on O (18% on O3) and 11% on Si; and the lowest mode of the waves that double the cell, at the zone-boundary point q = (1, 0, 0) ≡ (0, 1, 0), is 44 cm⁻¹, moving the atoms mostly along a, with 38% of its kinetic energy on Ba, 35% on Sn and 19% on O (16% on O3). A mode can be low because its atoms are heavy, so these shares needn't show which atom is held most loosely.", "A separate calculation of its harmonic spectrum, by frozen waves, found no imaginary mode at its own wavevectors."]}, "run_times": {"this_property": ["Drawing of randomly displaced supercells: 2 s on 4 vCPUs (Intel Xeon).", "r²SCAN single point, 70 runs: from 8 s (60 atoms, 6 k-points) to 25 s (100 atoms, 2×2×2 k-mesh) on 16 vCPUs, summing to 17 min.", "r²SCAN single point, 4 runs (60 atoms, 4 k-points): 19 to 24 s each on 4 vCPUs (AMD EPYC), summing to 84 s.", "r²SCAN DFPT permittivity and Born charges with their ground state (20 atoms, 36 k-points, further k-points of its own for the field's response): 14 s on 16 vCPUs (AMD EPYC).", "phono3py and FourPhonon, phonon Boltzmann transport with three-phonon scattering and randomly sampled four-phonon processes, after a fit of force constants to given forces (20 atoms, 378 three-phonon q-points): 3.1 min on 16 vCPUs (Intel Xeon).", "Together these used 5.5 vCPU-hours."]}}